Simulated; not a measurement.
{"series": "Thermal ALD on IrSi(011) from Ir(Me-amd)(CO)2", "what_changes": "the co-reactant", "about": "These values are gathered from the members' own records, and the series may have further members that aren't given here. A pair of members is compared in the methods that have both. The methods disagree on it if two put it in opposite orders, each by more than any stated margin, and it's otherwise too close to tell if one is within that margin. Signs are counted likewise. A percentage is null where the mean size is within the margin. Agreement between methods doesn't show that they're right.", "quantities": [{"quantity": "the lowest temperature at which the film grows, limited or not, in K", "methods_and_checks": ["Our own mean-field simulations of thermal ALD on one face of the film, every 25 °C from 50 to 650 °C, with rate constants from plane-wave DFT: rev-vdW-DF2's structures and vibrations, and each functional's single points. Doses are 10 Pa of the precursor for 2 s and 100 Pa of each co-reactant for 10 s. optB88-vdW is close kin to rev-vdW-DF2, and RPBE has no dispersion, which can give a molecule a false barrier to landing. The model has only the film's own surface and buries free carbon only where a quantity says so, so it can miss the decomposition that ends a real window. It assumes that by-products never return, so that an uphill cycle can run, that a dose of Si or B limits itself, and that just one layer of a compound film can react in a cycle, and mixes freely. It also assumes that H and a co-reactant's own species don't crowd the precursor's, though in DFT's layers they do. Many windows rest on that, so a note gives rev-vdW-DF2's value with shared crowding where it differs. Each cycle has its own list of steps, whose choice can change a carbon-bearing precursor's growth hundreds of times, and decide whether there is any. A full layer can jam, since a step's products need their whole size in it, which can give a false lack of growth. Growth can be very sensitive to those sizes: making one residue 7% smaller cut one cycle's a hundredfold, and giving fragments that differ only in H their own sizes, in place of one, moved some onsets by over 200 K, in several functionals alike. Growth counts as the film's where it's near its composition, the precursor doesn't go on depositing with its residues, and no one foreign solid stays favoured, with over one atom a nm² of its foreign elements on the face, through all the doses (in unlimited growth, the precursor's) of the last cycle, or of most of the last ones where they swing. One usually is after some dose, so a real film may be impure. Growth doesn't count as self-limited where a longer dose of the precursor, or of a co-reactant with Al or Zn, was found to raise the deposit steeply, to several layers. All four functionals put every checked deposition from a halide, a carbonyl or RuO4 too far uphill, by about half of its enthalpy's mean size, so a lack of growth, or etching, may be false even where they agree. This model missed our pass mark against published processes (70% of each outcome right, and temperatures within 50 K, better than guessing their median and 75% in order). So did an earlier version, whose cases guided its changes. It ran at its own doses, on flat faces, and is fitted to no case, but wasn't built blind to any. Growth counted, self-limited or not, at any temperature that the paper tried, unless one foreign solid stayed favoured. The figures are rev-vdW-DF2's. Its new cases are too few for a pass. Of 6 processes that grew the metal, it grew it in 3, but all of those are just old cases with one more dose. In 6 that grew an oxide or a nitride, it grew no metal, but nothing else either. For 7 precursors, its temperatures of decomposition were a mean 219 K from the published ones (42% of the absolute temperature; +162 K with its sign), or 120 K (23%; +40 K) if their carbon can become graphite, against 85 K for guessing their median. Many of the published ones are only upper bounds, and one is disputed. On the old cases, which are no test of the changes, it grew the metal in 19 of the 24 that did (RPBE in 4, and rev-vdW-DF2 in 2 if every adsorbate crowds every other), and wrongly in 3 of the 11 that didn't. It was off by 78 K (16%; +58 K) in 18 lowest reported temperatures of growth, against 47 K for guessing, and by 267 K (50%; +255 K) in 8 of decomposition, or 126 K (24%; +37 K) with graphite, against 86 K. Temperatures outside 50 to 650 °C count as those ends, and without graphite 9 of the 15 precursors didn't decompose below 650 °C. Most of the processes that grew the metal burn the ligands of Ru, Rh or Ir, and none confirms the model's growth from a chloride, or of a silicide or an aluminide. The model also missed our pass mark on published processes for Co, Cu, Ni, Pt, W and four nitrides, with no silicide or aluminide among them. They were listed beforehand, but the model was then changed after runs on closely related cycles, and a few weren't calculated. In rev-vdW-DF2 it grew the metal in 13 of 15 that did (7 if every adsorbate crowds every other, and 4 in RPBE), though two of those were only a Cu precursor's own decomposition. The count stayed at 13 until more of nitrogen's steps were added, which made it 14, but that came after these results had been seen, so the gain is no test. It grew the metal in just 2 of 12 more that had been set aside as poorer tests. It grew a conducting nitride in 2 of 10 that did, and only from 450 °C. Of 28 that gave an oxide, another nitride or nothing, it wrongly grew the conductor in 11 (4 with that crowding), and nothing in 14. With O₂ or O₃ as the only co-reactant, all 12 processes of Co, Cu, Ni and W really gave oxides, but it gave the metal in 7. It was off by a mean 122 K (23% of the absolute temperature; +89 K with its sign) in 11 lowest reported temperatures of growth, most of all on the nitrides, against 79 K for guessing their median. In 11 temperatures of decomposition, many only bounds and none on Cu or Ni, it was off by 264 K (51%; +264 K), or 135 K (26%; +84 K) with graphite, against 66 K. Those figures count as 650 °C the 2 that didn't grow below that, and the 7 that didn't decompose (1 with graphite)."], "members": [{"member": "Si2Cl6 and then H2", "note": "None up to 923 K in rev-vdW-DF2, r²SCAN+rVV10, optB88-vdW and RPBE. In optB88-vdW it may lie at a temperature above 673 K whose equations couldn't be integrated. Any metal from the precursor by itself grows at this compound face's rates, though it would soon cover the face, so such growth may be false. As the precursor lands, a ligand already lets go of much of its hold on the metal, so its binding includes that, and its first barriers aren't those of the whole molecule. Whether a search finds such a form is partly chance, and can make similar precursors' binding differ by over 2 eV. The precursor's carbon has no sink in the model's main runs, so any that stays shuts the face, and limits the growth by assumption. A lack of deposition by the precursor alone, or a window's upper end, is therefore no sign that it's stable. In the other limit, if its carbon can also become graphite with no barrier, which may be too easy, the precursor alone first goes on depositing at 225 °C in rev-vdW-DF2. Only bare C atoms and chains become graphite, so any other fragments can jam the face, and delay that by over 100 K."}, {"member": "Si2H6", "note": "None up to 923 K in rev-vdW-DF2, r²SCAN+rVV10 and optB88-vdW. In optB88-vdW it may lie at a temperature above 673 K whose equations couldn't be integrated. The cycles already deposit from 798 K in RPBE (solid C), and only the favouring of that solid keeps this from counting. How much of it would form wasn't calculated. At 550 to 575 °C in RPBE the deposit's ratio of Si to Ir is over an eighth off 1, so some or all of it is another silicide or the metal, though it counts as IrSi. Any metal from the precursor by itself grows at this compound face's rates, though it would soon cover the face, so such growth may be false. As the precursor lands, a ligand already lets go of much of its hold on the metal, so its binding includes that, and its first barriers aren't those of the whole molecule. Whether a search finds such a form is partly chance, and can make similar precursors' binding differ by over 2 eV. The precursor's carbon has no sink in the model's main runs, so any that stays shuts the face, and limits the growth by assumption. A lack of deposition by the precursor alone, or a window's upper end, is therefore no sign that it's stable. In the other limit, if its carbon can also become graphite with no barrier, which may be too easy, the precursor alone first goes on depositing at 225 °C in rev-vdW-DF2. Only bare C atoms and chains become graphite, so any other fragments can jam the face, and delay that by over 100 K.", "RPBE": 823.0}, {"member": "Si3H8", "note": "None up to 923 K in rev-vdW-DF2, r²SCAN+rVV10, optB88-vdW and RPBE. In optB88-vdW it may lie at a temperature above 673 K whose equations couldn't be integrated. The cycles already deposit from 848 K in rev-vdW-DF2 (solid C) and 773 K in optB88-vdW (solid C), and only the favouring of that solid keeps this from counting. How much of it would form wasn't calculated. Any metal from the precursor by itself grows at this compound face's rates, though it would soon cover the face, so such growth may be false. As the precursor lands, a ligand already lets go of much of its hold on the metal, so its binding includes that, and its first barriers aren't those of the whole molecule. Whether a search finds such a form is partly chance, and can make similar precursors' binding differ by over 2 eV. The precursor's carbon has no sink in the model's main runs, so any that stays shuts the face, and limits the growth by assumption. A lack of deposition by the precursor alone, or a window's upper end, is therefore no sign that it's stable. In the other limit, if its carbon can also become graphite with no barrier, which may be too easy, the precursor alone first goes on depositing at 225 °C in rev-vdW-DF2. Only bare C atoms and chains become graphite, so any other fragments can jam the face, and delay that by over 100 K."}, {"member": "SiCl4 and then H2", "note": "None up to 923 K in rev-vdW-DF2, r²SCAN+rVV10, optB88-vdW and RPBE. In optB88-vdW it may lie at a temperature above 673 K whose equations couldn't be integrated. Any metal from the precursor by itself grows at this compound face's rates, though it would soon cover the face, so such growth may be false. As the precursor lands, a ligand already lets go of much of its hold on the metal, so its binding includes that, and its first barriers aren't those of the whole molecule. Whether a search finds such a form is partly chance, and can make similar precursors' binding differ by over 2 eV. The precursor's carbon has no sink in the model's main runs, so any that stays shuts the face, and limits the growth by assumption. A lack of deposition by the precursor alone, or a window's upper end, is therefore no sign that it's stable. In the other limit, if its carbon can also become graphite with no barrier, which may be too easy, the precursor alone first goes on depositing at 225 °C in rev-vdW-DF2. Only bare C atoms and chains become graphite, so any other fragments can jam the face, and delay that by over 100 K."}, {"member": "SiH2Cl2", "note": "None up to 923 K in rev-vdW-DF2, r²SCAN+rVV10, optB88-vdW and RPBE. In optB88-vdW it may lie at a temperature above 673 K whose equations couldn't be integrated. The cycles already deposit from 448 K in rev-vdW-DF2 (solid C) and 548 K in r²SCAN+rVV10 (solid C), and only the favouring of that solid keeps this from counting. How much of it would form wasn't calculated. Any metal from the precursor by itself grows at this compound face's rates, though it would soon cover the face, so such growth may be false. As the precursor lands, a ligand already lets go of much of its hold on the metal, so its binding includes that, and its first barriers aren't those of the whole molecule. Whether a search finds such a form is partly chance, and can make similar precursors' binding differ by over 2 eV. The precursor's carbon has no sink in the model's main runs, so any that stays shuts the face, and limits the growth by assumption. A lack of deposition by the precursor alone, or a window's upper end, is therefore no sign that it's stable. In the other limit, if its carbon can also become graphite with no barrier, which may be too easy, the precursor alone first goes on depositing at 225 °C in rev-vdW-DF2. Only bare C atoms and chains become graphite, so any other fragments can jam the face, and delay that by over 100 K. Growth counts as self-limited at 200 to 225 °C in optB88-vdW, though it's unlimited at a lower temperature. Only thresholds tell the two apart, so it may still rise in step with the dose. At 200 °C in RPBE, where no growth is given, Ir starts to deposit within 200 more cycles, though perhaps not as the pure film. A functional was run so long at one temperature at most, so growth may start late at others too. At 175 °C in rev-vdW-DF2 the cycles don't settle, but swing, and their mean is given. Such swings need the model's uniform layer, and may not be real."}, {"member": "SiH2I2", "note": "None up to 923 K in rev-vdW-DF2, r²SCAN+rVV10, optB88-vdW and RPBE. In optB88-vdW it may lie at a temperature above 673 K whose equations couldn't be integrated. The cycles already deposit from 598 K in rev-vdW-DF2 (solid C), 798 K in r²SCAN+rVV10 (solid C) and 573 K in optB88-vdW (solid C), and only the favouring of that solid keeps this from counting. How much of it would form wasn't calculated. Any metal from the precursor by itself grows at this compound face's rates, though it would soon cover the face, so such growth may be false. At 200 °C in optB88-vdW the deposit rises in step with the precursor's dose, though the precursor alone deposits almost nothing. That run has only the shared steps, and may crowd the precursor's own O, N or Si differently, so either result may be false. As the precursor lands, a ligand already lets go of much of its hold on the metal, so its binding includes that, and its first barriers aren't those of the whole molecule. Whether a search finds such a form is partly chance, and can make similar precursors' binding differ by over 2 eV. The precursor's carbon has no sink in the model's main runs, so any that stays shuts the face, and limits the growth by assumption. A lack of deposition by the precursor alone, or a window's upper end, is therefore no sign that it's stable. In the other limit, if its carbon can also become graphite with no barrier, which may be too easy, the precursor alone first goes on depositing at 225 °C in rev-vdW-DF2. Only bare C atoms and chains become graphite, so any other fragments can jam the face, and delay that by over 100 K. "}, {"member": "SiH3CH3", "note": "None up to 923 K in rev-vdW-DF2, r²SCAN+rVV10 and optB88-vdW. In optB88-vdW it may lie at a temperature above 673 K whose equations couldn't be integrated. The cycles already deposit from 498 K in rev-vdW-DF2 (solid C), 448 K in optB88-vdW (solid C) and 523 K in RPBE (solid C), and only the favouring of that solid keeps this from counting. How much of it would form wasn't calculated. Any metal from the precursor by itself grows at this compound face's rates, though it would soon cover the face, so such growth may be false. As the precursor lands, a ligand already lets go of much of its hold on the metal, so its binding includes that, and its first barriers aren't those of the whole molecule. Whether a search finds such a form is partly chance, and can make similar precursors' binding differ by over 2 eV. The precursor's carbon has no sink in the model's main runs, so any that stays shuts the face, and limits the growth by assumption. A lack of deposition by the precursor alone, or a window's upper end, is therefore no sign that it's stable. In the other limit, if its carbon can also become graphite with no barrier, which may be too easy, the precursor alone first goes on depositing at 225 °C in rev-vdW-DF2. Only bare C atoms and chains become graphite, so any other fragments can jam the face, and delay that by over 100 K. In rev-vdW-DF2 at 250 °C a dose converts or removes nearly all of the main solid in the one layer within reach, so with a deeper reach it might go on.", "RPBE": 823.0}, {"member": "SiH3Cl", "note": "None up to 923 K in rev-vdW-DF2, r²SCAN+rVV10, optB88-vdW and RPBE. In optB88-vdW it may lie at a temperature above 673 K whose equations couldn't be integrated. The cycles already deposit from 573 K in rev-vdW-DF2 (solid C), 798 K in r²SCAN+rVV10 (solid C) and 423 K in optB88-vdW (solid C), and only the favouring of that solid keeps this from counting. How much of it would form wasn't calculated. Any metal from the precursor by itself grows at this compound face's rates, though it would soon cover the face, so such growth may be false. As the precursor lands, a ligand already lets go of much of its hold on the metal, so its binding includes that, and its first barriers aren't those of the whole molecule. Whether a search finds such a form is partly chance, and can make similar precursors' binding differ by over 2 eV. The precursor's carbon has no sink in the model's main runs, so any that stays shuts the face, and limits the growth by assumption. A lack of deposition by the precursor alone, or a window's upper end, is therefore no sign that it's stable. In the other limit, if its carbon can also become graphite with no barrier, which may be too easy, the precursor alone first goes on depositing at 225 °C in rev-vdW-DF2. Only bare C atoms and chains become graphite, so any other fragments can jam the face, and delay that by over 100 K. At 250 °C in rev-vdW-DF2; 225 °C in optB88-vdW the cycles don't settle, but swing, and their mean is given. Such swings need the model's uniform layer, and may not be real."}, {"member": "SiH3N(CH3)2", "note": "None up to 923 K in rev-vdW-DF2, r²SCAN+rVV10 and optB88-vdW. In optB88-vdW it may lie at a temperature above 673 K whose equations couldn't be integrated. The cycles already deposit from 548 K in RPBE (solid C), and only the favouring of that solid keeps this from counting. How much of it would form wasn't calculated. Any metal from the precursor by itself grows at this compound face's rates, though it would soon cover the face, so such growth may be false. As the precursor lands, a ligand already lets go of much of its hold on the metal, so its binding includes that, and its first barriers aren't those of the whole molecule. Whether a search finds such a form is partly chance, and can make similar precursors' binding differ by over 2 eV. The precursor's carbon has no sink in the model's main runs, so any that stays shuts the face, and limits the growth by assumption. A lack of deposition by the precursor alone, or a window's upper end, is therefore no sign that it's stable. In the other limit, if its carbon can also become graphite with no barrier, which may be too easy, the precursor alone first goes on depositing at 225 °C in rev-vdW-DF2. Only bare C atoms and chains become graphite, so any other fragments can jam the face, and delay that by over 100 K. Growth counts as self-limited at 200 °C in optB88-vdW, though it's unlimited at a lower temperature. Only thresholds tell the two apart, so it may still rise in step with the dose. At 275 °C in optB88-vdW; 275 to 300 °C in RPBE the cycles don't settle, but swing, and their mean is given. Such swings need the model's uniform layer, and may not be real.", "RPBE": 823.0}, {"member": "SiH4", "note": "None up to 923 K in rev-vdW-DF2, r²SCAN+rVV10, optB88-vdW and RPBE. In optB88-vdW it may lie at a temperature above 673 K whose equations couldn't be integrated. Any metal from the precursor by itself grows at this compound face's rates, though it would soon cover the face, so such growth may be false. As the precursor lands, a ligand already lets go of much of its hold on the metal, so its binding includes that, and its first barriers aren't those of the whole molecule. Whether a search finds such a form is partly chance, and can make similar precursors' binding differ by over 2 eV. The precursor's carbon has no sink in the model's main runs, so any that stays shuts the face, and limits the growth by assumption. A lack of deposition by the precursor alone, or a window's upper end, is therefore no sign that it's stable. In the other limit, if its carbon can also become graphite with no barrier, which may be too easy, the precursor alone first goes on depositing at 225 °C in rev-vdW-DF2. Only bare C atoms and chains become graphite, so any other fragments can jam the face, and delay that by over 100 K."}, {"member": "SiH4 and then H2", "note": "None up to 923 K in rev-vdW-DF2, r²SCAN+rVV10, optB88-vdW and RPBE. In optB88-vdW it may lie at a temperature above 673 K whose equations couldn't be integrated. Any metal from the precursor by itself grows at this compound face's rates, though it would soon cover the face, so such growth may be false. As the precursor lands, a ligand already lets go of much of its hold on the metal, so its binding includes that, and its first barriers aren't those of the whole molecule. Whether a search finds such a form is partly chance, and can make similar precursors' binding differ by over 2 eV. The precursor's carbon has no sink in the model's main runs, so any that stays shuts the face, and limits the growth by assumption. A lack of deposition by the precursor alone, or a window's upper end, is therefore no sign that it's stable. In the other limit, if its carbon can also become graphite with no barrier, which may be too easy, the precursor alone first goes on depositing at 225 °C in rev-vdW-DF2. Only bare C atoms and chains become graphite, so any other fragments can jam the face, and delay that by over 100 K."}, {"member": "SiHCl3 and then H2", "note": "None up to 923 K in rev-vdW-DF2, r²SCAN+rVV10, optB88-vdW and RPBE. In optB88-vdW it may lie at a temperature above 673 K whose equations couldn't be integrated. The cycles already deposit from 548 K in r²SCAN+rVV10 (solid C), and only the favouring of that solid keeps this from counting. How much of it would form wasn't calculated. Any metal from the precursor by itself grows at this compound face's rates, though it would soon cover the face, so such growth may be false. As the precursor lands, a ligand already lets go of much of its hold on the metal, so its binding includes that, and its first barriers aren't those of the whole molecule. Whether a search finds such a form is partly chance, and can make similar precursors' binding differ by over 2 eV. The precursor's carbon has no sink in the model's main runs, so any that stays shuts the face, and limits the growth by assumption. A lack of deposition by the precursor alone, or a window's upper end, is therefore no sign that it's stable. In the other limit, if its carbon can also become graphite with no barrier, which may be too easy, the precursor alone first goes on depositing at 225 °C in rev-vdW-DF2. Only bare C atoms and chains become graphite, so any other fragments can jam the face, and delay that by over 100 K."}]}, {"quantity": "the width of the film's window of self-limited growth up to 400 °C, in K (25 for each temperature in it)", "methods_and_checks": ["Our own mean-field simulations of thermal ALD on one face of the film, every 25 °C from 50 to 650 °C, with rate constants from plane-wave DFT: rev-vdW-DF2's structures and vibrations, and each functional's single points. Doses are 10 Pa of the precursor for 2 s and 100 Pa of each co-reactant for 10 s. optB88-vdW is close kin to rev-vdW-DF2, and RPBE has no dispersion, which can give a molecule a false barrier to landing. The model has only the film's own surface and buries free carbon only where a quantity says so, so it can miss the decomposition that ends a real window. It assumes that by-products never return, so that an uphill cycle can run, that a dose of Si or B limits itself, and that just one layer of a compound film can react in a cycle, and mixes freely. It also assumes that H and a co-reactant's own species don't crowd the precursor's, though in DFT's layers they do. Many windows rest on that, so a note gives rev-vdW-DF2's value with shared crowding where it differs. Each cycle has its own list of steps, whose choice can change a carbon-bearing precursor's growth hundreds of times, and decide whether there is any. A full layer can jam, since a step's products need their whole size in it, which can give a false lack of growth. Growth can be very sensitive to those sizes: making one residue 7% smaller cut one cycle's a hundredfold, and giving fragments that differ only in H their own sizes, in place of one, moved some onsets by over 200 K, in several functionals alike. Growth counts as the film's where it's near its composition, the precursor doesn't go on depositing with its residues, and no one foreign solid stays favoured, with over one atom a nm² of its foreign elements on the face, through all the doses (in unlimited growth, the precursor's) of the last cycle, or of most of the last ones where they swing. One usually is after some dose, so a real film may be impure. Growth doesn't count as self-limited where a longer dose of the precursor, or of a co-reactant with Al or Zn, was found to raise the deposit steeply, to several layers. All four functionals put every checked deposition from a halide, a carbonyl or RuO4 too far uphill, by about half of its enthalpy's mean size, so a lack of growth, or etching, may be false even where they agree. This model missed our pass mark against published processes (70% of each outcome right, and temperatures within 50 K, better than guessing their median and 75% in order). So did an earlier version, whose cases guided its changes. It ran at its own doses, on flat faces, and is fitted to no case, but wasn't built blind to any. Growth counted, self-limited or not, at any temperature that the paper tried, unless one foreign solid stayed favoured. The figures are rev-vdW-DF2's. Its new cases are too few for a pass. Of 6 processes that grew the metal, it grew it in 3, but all of those are just old cases with one more dose. In 6 that grew an oxide or a nitride, it grew no metal, but nothing else either. For 7 precursors, its temperatures of decomposition were a mean 219 K from the published ones (42% of the absolute temperature; +162 K with its sign), or 120 K (23%; +40 K) if their carbon can become graphite, against 85 K for guessing their median. Many of the published ones are only upper bounds, and one is disputed. On the old cases, which are no test of the changes, it grew the metal in 19 of the 24 that did (RPBE in 4, and rev-vdW-DF2 in 2 if every adsorbate crowds every other), and wrongly in 3 of the 11 that didn't. It was off by 78 K (16%; +58 K) in 18 lowest reported temperatures of growth, against 47 K for guessing, and by 267 K (50%; +255 K) in 8 of decomposition, or 126 K (24%; +37 K) with graphite, against 86 K. Temperatures outside 50 to 650 °C count as those ends, and without graphite 9 of the 15 precursors didn't decompose below 650 °C. Most of the processes that grew the metal burn the ligands of Ru, Rh or Ir, and none confirms the model's growth from a chloride, or of a silicide or an aluminide. The model also missed our pass mark on published processes for Co, Cu, Ni, Pt, W and four nitrides, with no silicide or aluminide among them. They were listed beforehand, but the model was then changed after runs on closely related cycles, and a few weren't calculated. In rev-vdW-DF2 it grew the metal in 13 of 15 that did (7 if every adsorbate crowds every other, and 4 in RPBE), though two of those were only a Cu precursor's own decomposition. The count stayed at 13 until more of nitrogen's steps were added, which made it 14, but that came after these results had been seen, so the gain is no test. It grew the metal in just 2 of 12 more that had been set aside as poorer tests. It grew a conducting nitride in 2 of 10 that did, and only from 450 °C. Of 28 that gave an oxide, another nitride or nothing, it wrongly grew the conductor in 11 (4 with that crowding), and nothing in 14. With O₂ or O₃ as the only co-reactant, all 12 processes of Co, Cu, Ni and W really gave oxides, but it gave the metal in 7. It was off by a mean 122 K (23% of the absolute temperature; +89 K with its sign) in 11 lowest reported temperatures of growth, most of all on the nitrides, against 79 K for guessing their median. In 11 temperatures of decomposition, many only bounds and none on Cu or Ni, it was off by 264 K (51%; +264 K), or 135 K (26%; +84 K) with graphite, against 66 K. Those figures count as 650 °C the 2 that didn't grow below that, and the 7 that didn't decompose (1 with graphite)."], "members": [{"member": "Si2Cl6 and then H2", "note": "Any metal from the precursor by itself grows at this compound face's rates, though it would soon cover the face, so such growth may be false. As the precursor lands, a ligand already lets go of much of its hold on the metal, so its binding includes that, and its first barriers aren't those of the whole molecule. Whether a search finds such a form is partly chance, and can make similar precursors' binding differ by over 2 eV. The precursor's carbon has no sink in the model's main runs, so any that stays shuts the face, and limits the growth by assumption. A lack of deposition by the precursor alone, or a window's upper end, is therefore no sign that it's stable. In the other limit, if its carbon can also become graphite with no barrier, which may be too easy, the precursor alone first goes on depositing at 225 °C in rev-vdW-DF2. Only bare C atoms and chains become graphite, so any other fragments can jam the face, and delay that by over 100 K.", "rev-vdW-DF2": 0.0, "r²SCAN+rVV10": 0.0, "optB88-vdW": 0.0, "RPBE": 0.0}, {"member": "Si2H6", "note": "At 550 to 575 °C in RPBE the deposit's ratio of Si to Ir is over an eighth off 1, so some or all of it is another silicide or the metal, though it counts as IrSi. Any metal from the precursor by itself grows at this compound face's rates, though it would soon cover the face, so such growth may be false. As the precursor lands, a ligand already lets go of much of its hold on the metal, so its binding includes that, and its first barriers aren't those of the whole molecule. Whether a search finds such a form is partly chance, and can make similar precursors' binding differ by over 2 eV. The precursor's carbon has no sink in the model's main runs, so any that stays shuts the face, and limits the growth by assumption. A lack of deposition by the precursor alone, or a window's upper end, is therefore no sign that it's stable. In the other limit, if its carbon can also become graphite with no barrier, which may be too easy, the precursor alone first goes on depositing at 225 °C in rev-vdW-DF2. Only bare C atoms and chains become graphite, so any other fragments can jam the face, and delay that by over 100 K.", "rev-vdW-DF2": 0.0, "r²SCAN+rVV10": 0.0, "optB88-vdW": 0.0, "RPBE": 0.0}, {"member": "Si3H8", "note": "Any metal from the precursor by itself grows at this compound face's rates, though it would soon cover the face, so such growth may be false. As the precursor lands, a ligand already lets go of much of its hold on the metal, so its binding includes that, and its first barriers aren't those of the whole molecule. Whether a search finds such a form is partly chance, and can make similar precursors' binding differ by over 2 eV. The precursor's carbon has no sink in the model's main runs, so any that stays shuts the face, and limits the growth by assumption. A lack of deposition by the precursor alone, or a window's upper end, is therefore no sign that it's stable. In the other limit, if its carbon can also become graphite with no barrier, which may be too easy, the precursor alone first goes on depositing at 225 °C in rev-vdW-DF2. Only bare C atoms and chains become graphite, so any other fragments can jam the face, and delay that by over 100 K.", "rev-vdW-DF2": 0.0, "r²SCAN+rVV10": 0.0, "optB88-vdW": 0.0, "RPBE": 0.0}, {"member": "SiCl4 and then H2", "note": "Any metal from the precursor by itself grows at this compound face's rates, though it would soon cover the face, so such growth may be false. As the precursor lands, a ligand already lets go of much of its hold on the metal, so its binding includes that, and its first barriers aren't those of the whole molecule. Whether a search finds such a form is partly chance, and can make similar precursors' binding differ by over 2 eV. The precursor's carbon has no sink in the model's main runs, so any that stays shuts the face, and limits the growth by assumption. A lack of deposition by the precursor alone, or a window's upper end, is therefore no sign that it's stable. In the other limit, if its carbon can also become graphite with no barrier, which may be too easy, the precursor alone first goes on depositing at 225 °C in rev-vdW-DF2. Only bare C atoms and chains become graphite, so any other fragments can jam the face, and delay that by over 100 K.", "rev-vdW-DF2": 0.0, "r²SCAN+rVV10": 0.0, "optB88-vdW": 0.0, "RPBE": 0.0}, {"member": "SiH2Cl2", "note": "Any metal from the precursor by itself grows at this compound face's rates, though it would soon cover the face, so such growth may be false. As the precursor lands, a ligand already lets go of much of its hold on the metal, so its binding includes that, and its first barriers aren't those of the whole molecule. Whether a search finds such a form is partly chance, and can make similar precursors' binding differ by over 2 eV. The precursor's carbon has no sink in the model's main runs, so any that stays shuts the face, and limits the growth by assumption. A lack of deposition by the precursor alone, or a window's upper end, is therefore no sign that it's stable. In the other limit, if its carbon can also become graphite with no barrier, which may be too easy, the precursor alone first goes on depositing at 225 °C in rev-vdW-DF2. Only bare C atoms and chains become graphite, so any other fragments can jam the face, and delay that by over 100 K. Growth counts as self-limited at 200 to 225 °C in optB88-vdW, though it's unlimited at a lower temperature. Only thresholds tell the two apart, so it may still rise in step with the dose. At 200 °C in RPBE, where no growth is given, Ir starts to deposit within 200 more cycles, though perhaps not as the pure film. A functional was run so long at one temperature at most, so growth may start late at others too. At 175 °C in rev-vdW-DF2 the cycles don't settle, but swing, and their mean is given. Such swings need the model's uniform layer, and may not be real.", "rev-vdW-DF2": 0.0, "r²SCAN+rVV10": 0.0, "optB88-vdW": 0.0, "RPBE": 0.0}, {"member": "SiH2I2", "note": "Any metal from the precursor by itself grows at this compound face's rates, though it would soon cover the face, so such growth may be false. At 200 °C in optB88-vdW the deposit rises in step with the precursor's dose, though the precursor alone deposits almost nothing. That run has only the shared steps, and may crowd the precursor's own O, N or Si differently, so either result may be false. As the precursor lands, a ligand already lets go of much of its hold on the metal, so its binding includes that, and its first barriers aren't those of the whole molecule. Whether a search finds such a form is partly chance, and can make similar precursors' binding differ by over 2 eV. The precursor's carbon has no sink in the model's main runs, so any that stays shuts the face, and limits the growth by assumption. A lack of deposition by the precursor alone, or a window's upper end, is therefore no sign that it's stable. In the other limit, if its carbon can also become graphite with no barrier, which may be too easy, the precursor alone first goes on depositing at 225 °C in rev-vdW-DF2. Only bare C atoms and chains become graphite, so any other fragments can jam the face, and delay that by over 100 K. ", "rev-vdW-DF2": 0.0, "r²SCAN+rVV10": 0.0, "optB88-vdW": 0.0, "RPBE": 0.0}, {"member": "SiH3CH3", "note": "Any metal from the precursor by itself grows at this compound face's rates, though it would soon cover the face, so such growth may be false. As the precursor lands, a ligand already lets go of much of its hold on the metal, so its binding includes that, and its first barriers aren't those of the whole molecule. Whether a search finds such a form is partly chance, and can make similar precursors' binding differ by over 2 eV. The precursor's carbon has no sink in the model's main runs, so any that stays shuts the face, and limits the growth by assumption. A lack of deposition by the precursor alone, or a window's upper end, is therefore no sign that it's stable. In the other limit, if its carbon can also become graphite with no barrier, which may be too easy, the precursor alone first goes on depositing at 225 °C in rev-vdW-DF2. Only bare C atoms and chains become graphite, so any other fragments can jam the face, and delay that by over 100 K. In rev-vdW-DF2 at 250 °C a dose converts or removes nearly all of the main solid in the one layer within reach, so with a deeper reach it might go on.", "rev-vdW-DF2": 0.0, "r²SCAN+rVV10": 0.0, "optB88-vdW": 0.0, "RPBE": 0.0}, {"member": "SiH3Cl", "note": "Any metal from the precursor by itself grows at this compound face's rates, though it would soon cover the face, so such growth may be false. As the precursor lands, a ligand already lets go of much of its hold on the metal, so its binding includes that, and its first barriers aren't those of the whole molecule. Whether a search finds such a form is partly chance, and can make similar precursors' binding differ by over 2 eV. The precursor's carbon has no sink in the model's main runs, so any that stays shuts the face, and limits the growth by assumption. A lack of deposition by the precursor alone, or a window's upper end, is therefore no sign that it's stable. In the other limit, if its carbon can also become graphite with no barrier, which may be too easy, the precursor alone first goes on depositing at 225 °C in rev-vdW-DF2. Only bare C atoms and chains become graphite, so any other fragments can jam the face, and delay that by over 100 K. At 250 °C in rev-vdW-DF2; 225 °C in optB88-vdW the cycles don't settle, but swing, and their mean is given. Such swings need the model's uniform layer, and may not be real.", "rev-vdW-DF2": 0.0, "r²SCAN+rVV10": 0.0, "optB88-vdW": 0.0, "RPBE": 0.0}, {"member": "SiH3N(CH3)2", "note": "Any metal from the precursor by itself grows at this compound face's rates, though it would soon cover the face, so such growth may be false. As the precursor lands, a ligand already lets go of much of its hold on the metal, so its binding includes that, and its first barriers aren't those of the whole molecule. Whether a search finds such a form is partly chance, and can make similar precursors' binding differ by over 2 eV. The precursor's carbon has no sink in the model's main runs, so any that stays shuts the face, and limits the growth by assumption. A lack of deposition by the precursor alone, or a window's upper end, is therefore no sign that it's stable. In the other limit, if its carbon can also become graphite with no barrier, which may be too easy, the precursor alone first goes on depositing at 225 °C in rev-vdW-DF2. Only bare C atoms and chains become graphite, so any other fragments can jam the face, and delay that by over 100 K. Growth counts as self-limited at 200 °C in optB88-vdW, though it's unlimited at a lower temperature. Only thresholds tell the two apart, so it may still rise in step with the dose. At 275 °C in optB88-vdW; 275 to 300 °C in RPBE the cycles don't settle, but swing, and their mean is given. Such swings need the model's uniform layer, and may not be real.", "rev-vdW-DF2": 0.0, "r²SCAN+rVV10": 0.0, "optB88-vdW": 0.0, "RPBE": 0.0}, {"member": "SiH4", "note": "Any metal from the precursor by itself grows at this compound face's rates, though it would soon cover the face, so such growth may be false. As the precursor lands, a ligand already lets go of much of its hold on the metal, so its binding includes that, and its first barriers aren't those of the whole molecule. Whether a search finds such a form is partly chance, and can make similar precursors' binding differ by over 2 eV. The precursor's carbon has no sink in the model's main runs, so any that stays shuts the face, and limits the growth by assumption. A lack of deposition by the precursor alone, or a window's upper end, is therefore no sign that it's stable. In the other limit, if its carbon can also become graphite with no barrier, which may be too easy, the precursor alone first goes on depositing at 225 °C in rev-vdW-DF2. Only bare C atoms and chains become graphite, so any other fragments can jam the face, and delay that by over 100 K.", "rev-vdW-DF2": 0.0, "r²SCAN+rVV10": 0.0, "optB88-vdW": 0.0, "RPBE": 0.0}, {"member": "SiH4 and then H2", "note": "Any metal from the precursor by itself grows at this compound face's rates, though it would soon cover the face, so such growth may be false. As the precursor lands, a ligand already lets go of much of its hold on the metal, so its binding includes that, and its first barriers aren't those of the whole molecule. Whether a search finds such a form is partly chance, and can make similar precursors' binding differ by over 2 eV. The precursor's carbon has no sink in the model's main runs, so any that stays shuts the face, and limits the growth by assumption. A lack of deposition by the precursor alone, or a window's upper end, is therefore no sign that it's stable. In the other limit, if its carbon can also become graphite with no barrier, which may be too easy, the precursor alone first goes on depositing at 225 °C in rev-vdW-DF2. Only bare C atoms and chains become graphite, so any other fragments can jam the face, and delay that by over 100 K.", "rev-vdW-DF2": 0.0, "r²SCAN+rVV10": 0.0, "optB88-vdW": 0.0, "RPBE": 0.0}, {"member": "SiHCl3 and then H2", "note": "Any metal from the precursor by itself grows at this compound face's rates, though it would soon cover the face, so such growth may be false. As the precursor lands, a ligand already lets go of much of its hold on the metal, so its binding includes that, and its first barriers aren't those of the whole molecule. Whether a search finds such a form is partly chance, and can make similar precursors' binding differ by over 2 eV. The precursor's carbon has no sink in the model's main runs, so any that stays shuts the face, and limits the growth by assumption. A lack of deposition by the precursor alone, or a window's upper end, is therefore no sign that it's stable. In the other limit, if its carbon can also become graphite with no barrier, which may be too easy, the precursor alone first goes on depositing at 225 °C in rev-vdW-DF2. Only bare C atoms and chains become graphite, so any other fragments can jam the face, and delay that by over 100 K.", "rev-vdW-DF2": 0.0, "r²SCAN+rVV10": 0.0, "optB88-vdW": 0.0, "RPBE": 0.0}], "agreement": {"margin": 25.0, "all methods but RPBE": {"on_each_member's_sign": {"agree": 0, "disagree": 0, "too_close_to_tell": 12}, "on_each_pair's_order": {"agree": 0, "disagree": 0, "too_close_to_tell": 66}}, "all methods": {"on_each_member's_sign": {"agree": 0, "disagree": 0, "too_close_to_tell": 12}, "on_each_pair's_order": {"agree": 0, "disagree": 0, "too_close_to_tell": 66}}, "r²SCAN+rVV10 against rev-vdW-DF2": {"on_each_member's_sign": {"agree": 0, "disagree": 0, "too_close_to_tell": 12}, "on_each_pair's_order": {"agree": 0, "disagree": 0, "too_close_to_tell": 66}, "mean_difference": 0.0, "mean_absolute_difference_as_percent_of_the_mean_size": null, "mean_absolute_difference_in_changes_between_members_as_percent_of_their_mean_size": null}, "optB88-vdW against rev-vdW-DF2": {"on_each_member's_sign": {"agree": 0, "disagree": 0, "too_close_to_tell": 12}, "on_each_pair's_order": {"agree": 0, "disagree": 0, "too_close_to_tell": 66}, "mean_difference": 0.0, "mean_absolute_difference_as_percent_of_the_mean_size": null, "mean_absolute_difference_in_changes_between_members_as_percent_of_their_mean_size": null}, "RPBE against rev-vdW-DF2": {"on_each_member's_sign": {"agree": 0, "disagree": 0, "too_close_to_tell": 12}, "on_each_pair's_order": {"agree": 0, "disagree": 0, "too_close_to_tell": 66}, "mean_difference": 0.0, "mean_absolute_difference_as_percent_of_the_mean_size": null, "mean_absolute_difference_in_changes_between_members_as_percent_of_their_mean_size": null}}}]}